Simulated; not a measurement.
{"formula": "LiTlCrO4", "space_group": "P6_3", "property": "band gap", "method": {"name": "HSE06, without phonons or spin–orbit coupling, but for the values that name the coupling", "program": "dft", "known_error": "We have no test on chromates, and in our tests on 35 oxides of other early transition metals with wide gaps, HSE06 lay 1.0 eV above the measured edge of absorption on average."}, "notes": ["The chromate ion also absorbs light below this gap, by an excitation within the ion, so the gap is no edge of absorption.", "The change that spin–orbit coupling makes to the gap is from HSE06 made self-consistent with it."], "structure": {"cell": {"a": 5.331, "c": 9.11}, "sites": [["Li", "2b", "1/3", "2/3", 0], ["Tl", "2a", 0, 0, 0.1651], ["Cr", "2b", "1/3", "2/3", 0.3911], ["O", "2b", "1/3", "2/3", 0.211], ["O", "6c", 0.0385, 0.6597, 0.4497]], "relaxed_in": "r²SCAN", "starting_structure": "a guess, made by putting other elements into another crystal's structure, and relaxing or resizing it with learned potentials"}, "values": {"band_gap_eV": 3.73, "gap_type": "indirect", "valence_top_at": "K", "conduction_bottom_at": "M", "least_direct_gap_eV": 3.85, "least_direct_gap_at": "M", "band_gap_with_spin_orbit_eV": 3.7, "least_direct_gap_with_spin_orbit_eV": 3.83}, "ground_state": {"method": "r²SCAN", "program": "dft", "energy_above_hull_meV_per_atom": 0, "band_gap_eV": 2.86, "band_gap_with_spin_orbit_eV": 2.84, "magnetic_order": "none"}, "run_times": {"this_property": ["HSE06 single point with band energies, 2 runs (14 atoms): 11 s (32 k-points, bands at 1 k-point) and 28 s (75 k-points, bands at 5 k-points) on 16 vCPUs (Intel Xeon).", "HSE06+SOC single point with band energies (14 atoms, 32 k-points, bands at 1 k-point): 2.3 min on 16 vCPUs (Intel Xeon).", "Together these used 47 vCPU-minutes."]}}